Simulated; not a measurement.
{"series": "The size of Fe on a site of Ge in crystals with a gap, at the charge -1", "what_changes": "the host", "about": "These values are gathered from the members' own records, and the series may have further members that aren't given here. A pair of members is compared in the methods that have both. The methods disagree on it if two put it in opposite orders, each by more than any stated margin, and it's otherwise too close to tell if one is within that margin. Signs are counted likewise. A percentage is null where the mean size is within the margin. Agreement between methods doesn't show that they're right.", "quantities": [{"quantity": "the relaxation volume with the Fermi level tied to the valence band's edge, in Å³", "methods_and_checks": ["Plane-wave PAW DFT, from supercells' stresses, with each method on its own lattice. Against measurements, and as a share of their mean size, HSE06 missed the volumes of 12 dopants in Si, Ge, GaAs and diamond by 20% on average, the pressure shifts of 16 levels in Si, Ge, GaAs and InP by 19%, and the traceless dipoles of 6 defects in Si and diamond by 26%, with every clear sign right. Most of those levels' shifts are largely the band's own. No other host was checked, and so no oxide or nitride."], "members": [{"member": "germanium", "note": "This volume may depend on the supercell."}, {"member": "rutile GeO2", "HSE06": 4.9, "DD-r²SCAN": 4.9, "r²SCAN": 4.9}]}]}